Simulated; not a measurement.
{"property": "how strain changes a point defect's energies", "host": "hexagonal La2O3", "formula": "La2O3", "defect": "Ti on a site of La", "symbol": "Ti_La", "method": "Plane-wave PAW DFT, in a supercell of 120 sites with one k-point away from Γ, Gaussian smearing of 0.01 eV and no symmetry, at 0 K and without vibrations, dispersion or spin–orbit coupling. Each charge starts from its own lowest site, structure and spin, which a search of many sites, rebonded shapes and random moves had found in r²SCAN and HSE06, without strain. HSE06 relaxed the atoms to 0.005 eV/Å without strain, and to 0.01 at each strain of the series. DD-r²SCAN and r²SCAN each moved the atoms again, without strain. Each method has its own lattice and elastic constants, and its cutoff's middle is 510 eV in HSE06, 570 eV in DD-r²SCAN and 570 eV in r²SCAN. DD-r²SCAN is a dielectric-dependent global hybrid on r²SCAN, whose 22.5% of exact exchange is the inverse of r²SCAN's optical permittivity. Each relaxed cell was searched for lower electronic states, with an open shell's net spin held. A strained one starts from the unstrained structure and magnetic order, so another form may come lower under strain. Dipoles come from the stress less the perfect supercell's, averaged over the defect's own symmetry. Charged formation energies have Kumagai and Oba's correction, with r²SCAN's static permittivity and its slope in the strain. Their dipoles take the band edge's own slope, in place of the program's estimated offset.", "known_error": "Against measurements, and as a share of their mean size, HSE06 missed the volumes of 12 dopants in Si, Ge, GaAs and diamond by 20% on average, the pressure shifts of 16 levels in Si, Ge, GaAs and InP by 19%, and the traceless dipoles of 6 defects in Si and diamond by 26%, with every clear sign right. Most of those levels' shifts are largely the band's own. No other host was checked, and so no oxide or nitride.", "definitions": "Strain and stress are positive in tension. The conventional cell's a lies along x and its b in the plane of x and y, and tensors are listed as xx, yy, zz, yz, xz and xy. The elastic dipole is minus the formation energy's slope in the strain, with the atoms' chemical potentials fixed. The relaxation volume is that energy's slope in the pressure, where 1 Å³ is 6.24 meV/GPa. It's the crystal's change of volume at a fixed number of sites. An atom's listed neighbours are only its nearest, and may leave out bonds that are over about a tenth longer. A charged defect's values depend on where its electrons go, and have the Fermi level tied to the valence band's top unless they name the conduction band. Where a strain splits either edge, dipoles and slopes take its mean, while the series takes the highest valence state and the lowest conduction one. In this host two valleys of the valence band's top are nearly level, so its slope is a blend of theirs. Under biaxial strain the crystal is a film on the named plane with a free face, and under uniaxial stress a bar along the named direction with free sides, both by linear elasticity. Slopes are for the printed orientation under each equivalent plane or direction. The series takes at each sign the one that lowers the energy most, as if the defect could turn. Each charge is oriented and turned by itself, so the difference of two charges' printed slopes needn't be a level's. The values hold only for the printed form and its copies under the host's symmetry. Any form on an unlike site or along an unlike bond wasn't strained, though it can lie close in energy and have slopes of the other sign.", "notes": ["By the search it can also take the charge -2 and -1, at which it wasn't strained.", "All the methods share a supercell and k-point that needn't have the host's symmetry. Where an unpaired electron has nearly equal orbitals to choose from, that can pick one or turn the dipole."], "host_crystal": {"space_group": "P-3m1", "a_b_c_Å": {"HSE06": [3.919, 3.919, 6.139], "DD-r²SCAN": [3.923, 3.923, 6.111], "r²SCAN": [3.935, 3.935, 6.127]}, "volume_per_atom_Å3": {"HSE06": 16.33, "DD-r²SCAN": 16.29, "r²SCAN": 16.43}, "bulk_modulus_GPa": {"HSE06": 117, "DD-r²SCAN": 121, "r²SCAN": 116}, "elastic_constants_in_HSE06_GPa": {"C11": 215, "C12": 127, "C13": 83, "C14": 35, "C24": -35, "C33": 138, "C44": 63, "C56": 35, "C66": 44}, "band_gap_eV": {"HSE06": 5.28, "DD-r²SCAN": 6.05, "r²SCAN": 4.23}, "gap_under_pressure_meV_per_GPa": {"HSE06": 5.2, "DD-r²SCAN": 3.0, "r²SCAN": 1.8}, "dipole_to_add_per_unit_charge_for_the_conduction_band_in_HSE06_eV": [3.6, 3.6, -1.3, 0.0, 0.0, 0.0]}, "states": [{"charge": 2, "net_spin_μB": 1, "structure_in_HSE06": {"point_group_within_0.04_Å": "m", "in_words": "One Ti has 4 O at 1.81 to 1.83 Å, and lies 0.70 Å from a site of La, which in the perfect crystal has 7 neighbours at a mean 2.53 Å. The host's other largest moves are O by 0.49 Å, O by 0.48 Å, O by 0.47 Å and O by 0.35 Å. The largest moments, in μB, are 0.83 on O.", "nearest_atoms_Å": ["Ti 0.00 0.00 0.00", "O 0.00 0.01 -1.81", "O 1.54 0.94 0.22", "O -1.54 0.94 0.22", "O 0.00 -1.82 0.17", "O 0.00 2.37 2.31", "O 2.26 -1.26 2.35"]}, "Bader_charges_and_volumes_in_HSE06": "Ti +2.27 e and 8.7 Å³; the perfect host's La +2.13 e and 18.6 Å³; the perfect host's O -1.42 e and 14.8 Å³", "elastic_dipole_eV": {"HSE06": [-3.4, -4.8, 5.1, -2.1, 0.0, 0.0], "DD-r²SCAN": [-4.6, -5.9, 4.5, -2.1, 0.0, 0.0], "r²SCAN": [-5.9, -6.9, 5.0, -2.0, 0.0, 0.0]}, "relaxation_volume_Å3": {"HSE06": 2.1, "DD-r²SCAN": 1.3, "r²SCAN": 1.1}, "relaxation_volume_with_the_Fermi_level_at_the_conduction_band_Å3": {"HSE06": 3.8, "DD-r²SCAN": 2.2, "r²SCAN": 1.7}, "slopes_of_the_formation_energy": {"meV_per_%_of_biaxial_strain": {"(0 0 1)": {"HSE06": 143, "DD-r²SCAN": 163, "r²SCAN": 192}}, "meV_per_%_of_strain_under_uniaxial_stress": {"[1 0 0]": {"HSE06": -7, "DD-r²SCAN": 4, "r²SCAN": 12}, "[1 1 0], [0 1 0]": {"HSE06": 40, "DD-r²SCAN": 45, "r²SCAN": 49}}}}, {"charge": 1, "net_spin_μB": 0, "structure_in_HSE06": {"point_group_within_0.1_Å": "3m", "in_words": "One Ti has 4 O at 1.81 to 1.83 Å, and lies 0.75 Å from a site of La, which in the perfect crystal has 7 neighbours at a mean 2.53 Å. The host's other largest moves are O by 0.45 Å, O by 0.45 Å, O by 0.45 Å and O by 0.33 Å.", "nearest_atoms_Å": ["Ti 0.00 0.00 0.00", "O 0.00 0.00 -1.81", "O 1.58 0.91 0.16", "O 0.00 -1.82 0.16", "O -1.58 0.91 0.16", "O 0.00 2.58 2.35"]}, "Bader_charges_and_volumes_in_HSE06": "Ti +2.27 e and 8.7 Å³", "elastic_dipole_eV": {"HSE06": [-6.2, -6.2, 3.8, 0.0, 0.0, 0.0], "DD-r²SCAN": [-7.7, -7.7, 3.0, 0.0, 0.0, 0.0], "r²SCAN": [-7.7, -7.7, 3.4, 0.0, 0.0, 0.0]}, "relaxation_volume_Å3": {"HSE06": -0.1, "DD-r²SCAN": -1.2, "r²SCAN": -1.0}, "relaxation_volume_with_the_Fermi_level_at_the_conduction_band_Å3": {"HSE06": 0.8, "DD-r²SCAN": -0.7, "r²SCAN": -0.7}, "slopes_of_the_formation_energy": {"meV_per_%_of_biaxial_strain": {"(0 0 1)": {"HSE06": 170, "DD-r²SCAN": 193, "r²SCAN": 197}}, "meV_per_%_of_strain_under_uniaxial_stress": {"[1 0 0], [1 1 0], [0 1 0]": {"HSE06": 29, "DD-r²SCAN": 37, "r²SCAN": 38}}}}, {"charge": 0, "net_spin_μB": 1, "structure_in_HSE06": {"point_group_within_0.04_Å": "m", "in_words": "One Ti has 4 O at 1.91 to 2.03 Å, and lies 0.63 Å from a site of La, which in the perfect crystal has 7 neighbours at a mean 2.53 Å. The host's other largest moves are O by 0.34 Å, O by 0.33 Å and O by 0.30 Å. The largest moments, in μB, are 0.87 on Ti.", "nearest_atoms_Å": ["Ti 0.00 0.00 0.00", "O -0.07 -1.90 0.00", "O 1.62 1.01 0.00", "O -0.04 0.03 -1.98", "O -1.75 1.01 -0.03", "O -0.05 2.58 2.23"]}, "Bader_charges_and_volumes_in_HSE06": "Ti +1.97 e and 10.7 Å³", "elastic_dipole_eV": {"HSE06": [-6.9, -6.5, 0.4, 0.1, -0.1, 0.3], "DD-r²SCAN": [-8.1, -7.7, -0.5, 0.1, -0.1, 0.3], "r²SCAN": [-7.5, -7.2, -0.4, 0.1, -0.1, 0.3]}, "relaxation_volume_Å3": {"HSE06": -3.2, "DD-r²SCAN": -4.2, "r²SCAN": -4.1}, "slopes_of_the_formation_energy": {"meV_per_%_of_biaxial_strain": {"(0 0 1)": {"HSE06": 139, "DD-r²SCAN": 153, "r²SCAN": 141}}, "meV_per_%_of_strain_under_uniaxial_stress": {"[1 0 0], [0 1 0]": {"HSE06": 27, "DD-r²SCAN": 33, "r²SCAN": 30}, "[1 1 0]": {"HSE06": 17, "DD-r²SCAN": 22, "r²SCAN": 21}}}}], "levels": [{"transition": "(+2/+1)", "notes": ["In r²SCAN it lies outside the gap."], "above_the_valence_band_eV": {"HSE06": 0.57, "DD-r²SCAN": 1.1, "r²SCAN": -0.07}, "growth_of_its_distance_from_the_valence_band_meV_per_GPa": {"HSE06": -14, "DD-r²SCAN": -15, "r²SCAN": -13}, "growth_of_its_distance_from_the_conduction_band_meV_per_GPa": {"HSE06": 19, "DD-r²SCAN": 18, "r²SCAN": 15}}, {"transition": "(+1/0)", "above_the_valence_band_eV": {"HSE06": 4.08, "DD-r²SCAN": 4.41, "r²SCAN": 3.6}, "growth_of_its_distance_from_the_valence_band_meV_per_GPa": {"HSE06": -20, "DD-r²SCAN": -19, "r²SCAN": -20}, "growth_of_its_distance_from_the_conduction_band_meV_per_GPa": {"HSE06": 25, "DD-r²SCAN": 22, "r²SCAN": 21}}], "agreement_of_the_methods": "Each of the defect's volumes and slopes has 3 methods. Of the 17 that aren't close to zero, they differ on the sign of 2 (the uniaxial slope for the charge +2 on [1 0 0] and the volume of the charge +1 at the conduction band), and their range is a median 23% of the largest size. They agree on the order of the charges' volumes.", "series_in_HSE06": {"hydrostatic_pressure": {"volume_change_%": [-1.5, 0.0, 1.5], "pressure_GPa": [1.81, 0.0, -1.7], "band_gap_eV": [5.284, 5.28, 5.272], "charge_+2": {"change_in_formation_energy_meV": [22, 0, -38], "the_same_at_the_conduction_band_meV": [31, 0, -53], "mean_distance_from_Ti_to_its_4_nearest_O_Å": [1.821, 1.822, 1.824]}, "charge_+1": {"change_in_formation_energy_meV": [-6, 0, -13], "the_same_at_the_conduction_band_meV": [-2, 0, -21], "mean_distance_from_Ti_to_its_4_nearest_O_Å": [1.824, 1.824, 1.824]}, "charge_0": {"change_in_formation_energy_meV": [-44, 0, 25], "mean_distance_from_Ti_to_its_4_nearest_O_Å": [1.955, 1.956, 1.956]}, "(+2/+1)_above_the_valence_band_eV": [0.538, 0.567, 0.592], "(+1/0)_above_the_valence_band_eV": [4.044, 4.082, 4.12]}, "biaxial_strain_on_(0 0 1)": {"strain_%": [-2.0, -1.0, 0.0, 1.0, 2.0], "stress_GPa": [-5.24, -2.52, 0.0, 2.3, 4.39], "volume_change_per_unit_strain": 0.79, "band_gap_eV": [5.377, 5.353, 5.28, 5.163, 5.05], "rise_of_the_valence_top_beyond_its_mean_slope_meV": [62, 15, 0, 29, 56], "charge_+2": {"change_in_formation_energy_meV": [-236, -130, 0, 180, 314], "the_same_at_the_conduction_band_meV": [-42, 16, 0, -53, -146], "mean_distance_from_Ti_to_its_4_nearest_O_Å": [1.812, 1.818, 1.822, 1.826, 1.83]}, "charge_+1": {"change_in_formation_energy_meV": [-344, -171, 0, 179, 312], "the_same_at_the_conduction_band_meV": [-247, -98, 0, 62, 83], "mean_distance_from_Ti_to_its_4_nearest_O_Å": [1.815, 1.82, 1.824, 1.827, 1.829]}, "charge_0": {"change_in_formation_energy_meV": [-322, -151, 0, 127, 224], "mean_distance_from_Ti_to_its_4_nearest_O_Å": [1.942, 1.949, 1.956, 1.961, 1.965]}, "(+2/+1)_above_the_valence_band_eV": [0.459, 0.526, 0.567, 0.565, 0.566], "(+1/0)_above_the_valence_band_eV": [4.103, 4.102, 4.082, 4.03, 3.993]}, "uniaxial_stress_along_[1 0 0]_unless_another_is_named": {"strain_%": [-1.0, 0.0, 1.0], "stress_GPa": [-0.83, 0.0, 0.81], "volume_change_per_unit_strain": 0.13, "band_gap_eV": [5.257, 5.28, 5.249], "rise_of_the_valence_top_beyond_its_mean_slope_meV": [35, 0, 14], "charge_+2": {"direction": ["[1 1 0]", null, "[1 0 0]"], "change_in_formation_energy_meV": [30, 0, 18], "the_same_at_the_conduction_band_meV": [-15, 0, -43], "mean_distance_from_Ti_to_its_4_nearest_O_Å": [1.821, 1.822, 1.822]}, "charge_+1": {"change_in_formation_energy_meV": [3, 0, 38], "the_same_at_the_conduction_band_meV": [-20, 0, 7], "mean_distance_from_Ti_to_its_4_nearest_O_Å": [1.823, 1.824, 1.825]}, "charge_0": {"direction": ["[1 0 0]", null, "[1 1 0]"], "change_in_formation_energy_meV": [-31, 0, 12], "mean_distance_from_Ti_to_its_4_nearest_O_Å": [1.955, 1.956, 1.957]}, "(+2/+1)_above_the_valence_band_eV": [0.54, 0.567, 0.587], "(+1/0)_above_the_valence_band_eV": [4.048, 4.082, 4.056]}}, "run_times": ["HSE06 relaxation and search for lower states of the perfect supercell, in the DFT code (120 atoms): 48 s on one H200.", "HSE06 relaxation and search for lower states, in the DFT code, 3 runs (120 atoms): 1,709 to 2,922 s each on 16 vCPUs (AMD EPYC 9755).", "HSE06 relaxations and searches for lower states under strain of the perfect supercell, in the DFT code, 4 runs (120 atoms): 49 to 87 s each on one H200.", "HSE06 relaxations and searches for lower states under strain, in the DFT code, 3 runs (120 atoms): 5,429 to 26,212 s each on 16 vCPUs (AMD EPYC, Intel Xeon).", "DD-r²SCAN relaxation and search for lower states of the perfect supercell, in the DFT code (120 atoms): 39 s on one H200.", "DD-r²SCAN relaxation and search for lower states, in the DFT code, 3 runs (120 atoms): 57 to 74 s each on one H100.", "r²SCAN relaxation and search for lower states of the perfect supercell, in the DFT code (120 atoms): 177 s on 8 vCPUs (AMD EPYC).", "r²SCAN relaxation and search for lower states, in the DFT code, 3 runs (120 atoms): 1,502 to 2,300 s each on 8 vCPUs (Intel Xeon)."]}